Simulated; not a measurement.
{"property": "segregation of a dopant, solute or vacancy to a planar fault", "host": "InP", "host_structure": "zinc-blende", "fault": "antiphase boundary on (1 1 0)", "guest": "interstitial H, at a charge of +1", "series": ["Interstitials at the antiphase boundary on (1 1 0) in zinc-blende InP"], "definition": "A segregation energy is that of the cell with the guest at a site, less that with it at the reference, 5.9 Å from the fault's middle. A negative one means that the fault binds the guest. The two elements change places across the boundary, so that as built like atoms bond, as many of each. As the clean fault relaxed, its two sides moved 0.7 Å sideways from the ideal structure's. The cell has a uniform background of opposite charge, and no free carriers. The record is for this charge alone, which needn't be the stable one.", "method": "r²SCAN, with plane waves and PAW, in a fixed periodic cell of 192 sites, in which the faults lie 17 Å apart and the guest 11.8 Å from its images. The learned potential PET-MAD, which knows no charge, relaxed 32 starts, in the empty spheres and bonds near the fault and far from it. r²SCAN relaxed every atom from 18 starts, among them the potential's lowest forms, shaken and without symmetry. The plane waves faded out smoothly about a cutoff of 510 eV, with Gaussian smearing of 0.01 eV, and energies are taken to zero width. The k-mesh was 2×2×1, shifted off Γ. The DFT code's search for lower electronic states ran on each final structure, and included magnetic ones. HSE06 and PBEsol repeated the main sites as single points on r²SCAN's structures, at 480 and 480 eV. The structures were scaled by 0.995 for PBEsol, which brings the pure host to that functional's own volume. There is no spin–orbit coupling, and no vibration or temperature. Neighbours are listed out to 3.12 Å, or to 1.22 times the nearest one's distance if that is more.", "known_errors": "No segregation energy has been checked against a measurement. Wider or longer cells moved ten guests' energies by 0.003 eV (3%) on average, and at most by 0.019. A search with about three times the starts, and harder shakes, changed one of 32 cases drawn at random by over 0.01 eV: an interstitial H, by 0.08. None of those guests had a lone pair.", "segregation_energy_on_the_lowest_site_found_in_the_fault's_own_layers_eV": {"r2SCAN": -0.447, "HSE06": -0.42, "PBEsol": -0.341}, "clean_fault_r2SCAN": {"energy_mJ_per_m2": 469, "expansion_along_the_normal_ang": 0.007, "volume_for_each_site_ang3": 25.77}, "perfect_crystal_r2SCAN": {"space_group": "F-43m (216)", "unstrained_cell_to_which_the_indices_refer": {"a_ang": 5.907, "b_ang": 5.907, "c_ang": 5.907, "alpha": 90.0, "beta": 90.0, "gamma": 90.0}, "bulk_modulus_at_fixed_shape_and_sites_GPa": 68, "unstrained_gap_eV": 1.03}, "structures_r2SCAN": {"about": "The atoms are those nearest the guest, in Å from it, with z along the fault's normal.", "cell_ang": [[0.0, 11.814, 0.0], [-12.53, 0.0, 0.0], [0.0, 0.0, 33.429]], "at_a_height_of_0.0_ang": ["H 0.000 0.000 0.000", "In 0.001 -1.216 1.366", "In 0.001 1.217 -1.366", "P 0.002 -0.428 -3.254", "P 0.001 0.429 3.255", "P -2.148 -2.520 1.009", "P -2.148 2.521 -1.008", "P 2.151 -2.520 1.009", "P 2.151 2.521 -1.008", "P -2.083 -3.447 -1.005", "P -2.083 3.448 1.007", "P 2.086 -3.447 -1.005", "P 2.086 3.448 1.007", "In -2.117 -1.867 -3.092", "In 2.120 -1.867 -3.092", "In -2.117 1.868 3.094", "In 2.119 1.868 3.094", "In -4.195 -0.912 1.028", "In -4.195 0.913 -1.026", "In 4.198 -0.912 1.028", "In 4.198 0.913 -1.026"], "at_the_reference": ["H 0.000 0.000 0.000", "P 0.000 -1.002 1.017", "In 0.000 1.004 -1.926", "In 0.000 0.727 2.958", "In -2.174 -2.340 0.616", "In 2.174 -2.340 0.617", "P -2.148 2.208 -1.506", "P 2.148 2.208 -1.506", "P 0.000 -0.843 -3.591", "P -2.089 2.157 2.678", "P 2.090 2.157 2.679", "In -2.074 3.650 0.620", "In 2.074 3.650 0.620", "P -4.186 -0.787 0.695", "P 4.186 -0.787 0.695", "In 4.199 0.653 -1.423", "In -4.199 0.653 -1.423", "P -2.090 -3.753 -1.493", "P 2.090 -3.753 -1.493"]}, "run_times": ["r²SCAN relaxation of the perfect crystal, in the DFT code (2 atoms): 7 s on 8 vCPUs (AMD EPYC).", "a search of a boundary's structures on the learned potential PET-MAD (32 atoms): 33 s on 16 vCPUs (Intel Xeon).", "r²SCAN relaxation of a fault, with single points of it and of the perfect crystal, in the DFT code (32 atoms): 157 s on 16 vCPUs (AMD EPYC).", "a search of a guest's sites and forms on the learned potential PET-MAD (192 atoms): 248 s on 16 vCPUs (AMD EPYC).", "r²SCAN runs of the wide cell without a guest, in the DFT code, 2 runs (192 atoms): 47 to 101 s each on 16 vCPUs (AMD EPYC, AMD EPYC 9755).", "r²SCAN relaxation and single point of a guest at one site, in the DFT code, 18 runs (193 atoms): 486 to 13,542 s each on 16 vCPUs (AMD EPYC, Intel Xeon).", "HSE06 single points on r²SCAN's structures, in the DFT code (193 atoms): 1,323 s on 32 vCPUs (AMD EPYC).", "PBEsol search for the perfect crystal's volume, in the DFT code (2 atoms): 4 s on 8 vCPUs (AMD EPYC).", "PBEsol single points on r²SCAN's structures, in the DFT code, 2 runs (193 atoms): 375 to 493 s each on 16 vCPUs (AMD EPYC 9755, Intel Xeon)."]}